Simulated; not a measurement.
{"series": "The 180° wall on (010), with the tetragonal pattern reversed and the polar layers in register, which is locally Pbca, moving so that the threefold oxygens pass through the cations' plane, into the next tetrahedron along c, in HfO₂ alloyed with Si, in arrangement 2", "what_changes": "the share of its Hf that is replaced", "about": "These values are gathered from the members' own records, and the series may have further members that aren't given here. A pair of members is compared in the methods that have both. The methods disagree on it if two put it in opposite orders, each by more than any stated margin, and it's otherwise too close to tell if one is within that margin. Signs are counted likewise. A percentage is null where the mean size is within the margin. Agreement between methods doesn't show that they're right.", "quantities": [{"quantity": "the wall's energy, in mJ/m²", "methods_and_checks": ["Plane-wave PAW DFT at 0 K in the DFT code. The structures are r²SCAN+rVV10's, and the other methods are single points on those, scaled to their own lattices. No directly measured wall energy was found to check these against."], "members": [{"member": "1.8%", "r²SCAN+rVV10": -28.0, "r²SCAN": -15.0, "PBEsol": -23.0, "LDA": -33.0, "HSE06": -8.0}, {"member": "3.6%", "r²SCAN+rVV10": 57.0, "r²SCAN": 66.0, "PBEsol": 60.0, "LDA": 53.0, "HSE06": 74.0}, {"member": "7.1%", "r²SCAN+rVV10": 164.0, "r²SCAN": 193.0, "PBEsol": 155.0, "LDA": 127.0, "HSE06": 210.0}, {"member": "8.9%", "r²SCAN+rVV10": 201.0, "r²SCAN": 222.0, "PBEsol": 189.0, "LDA": 169.0, "HSE06": 234.0}], "agreement": {"margin": 10.0, "all methods": {"on_each_member's_sign": {"agree": 3, "disagree": 0, "too_close_to_tell": 1}, "on_each_pair's_order": {"agree": 6, "disagree": 0}}, "r²SCAN against r²SCAN+rVV10": {"on_each_member's_sign": {"agree": 4, "disagree": 0}, "on_each_pair's_order": {"agree": 6, "disagree": 0}, "mean_difference": 18.0, "mean_absolute_difference_as_percent_of_the_mean_size": 16.0, "mean_absolute_difference_in_changes_between_members_as_percent_of_their_mean_size": 8.6}, "PBEsol against r²SCAN+rVV10": {"on_each_member's_sign": {"agree": 4, "disagree": 0}, "on_each_pair's_order": {"agree": 6, "disagree": 0}, "mean_difference": -3.25, "mean_absolute_difference_as_percent_of_the_mean_size": 6.4, "mean_absolute_difference_in_changes_between_members_as_percent_of_their_mean_size": 7.9}, "LDA against r²SCAN+rVV10": {"on_each_member's_sign": {"agree": 4, "disagree": 0}, "on_each_pair's_order": {"agree": 6, "disagree": 0}, "mean_difference": -19.5, "mean_absolute_difference_as_percent_of_the_mean_size": 17.3, "mean_absolute_difference_in_changes_between_members_as_percent_of_their_mean_size": 15.9}, "HSE06 against r²SCAN+rVV10": {"on_each_member's_sign": {"agree": 3, "disagree": 0, "too_close_to_tell": 1}, "on_each_pair's_order": {"agree": 6, "disagree": 0}, "mean_difference": 29.0, "mean_absolute_difference_as_percent_of_the_mean_size": 25.8, "mean_absolute_difference_in_changes_between_members_as_percent_of_their_mean_size": 12.6}}}]}